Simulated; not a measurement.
{"series": "Diffusion of Pt along the Σ5 (310)[001] symmetric tilt boundary of metals", "what_changes": "the host", "about": "These values are gathered from the members' own records, and the series may have further members that aren't given here. A pair of members is compared in the methods that have both. The methods disagree on it if two put it in opposite orders, each by more than any stated margin, and it's otherwise too close to tell if one is within that margin. Signs are counted likewise. A percentage is null where the mean size is within the margin. Agreement between methods doesn't show that they're right.", "quantities": [{"quantity": "activation energy in the easiest direction, in eV", "methods_and_checks": [{"for": ["Ni (fcc)"], "about": "Each activation energy counts from the lowest state in its own cell, so a boundary that binds the mover can have a higher one than the crystal and still carry more. H, B, C, N and O were made to travel only as interstitials. This sort missed its lab check, of activation energies in metals. Differences between guests in one metal were off by 0.41 eV, or 148% of their measured size. Differences between metals' self-diffusion were off by 0.50 eV, or 54% of their measured size. Most guests' measurements are of the triple product, which includes segregation, and were compared with the route's top over the guest in the perfect crystal. The median of three of our higher-energy boundaries stood for a polycrystal. Each was taken in its easiest direction, though a real polycrystal needs the harder ones too."}, {"for": ["Cu (fcc)", "Mo (bcc)", "Rh (fcc)", "Ir (fcc)"], "about": "r²SCAN forms and saddles in the DFT code, from a learned potential's search, with the other methods as single points on those structures, scaled to their own lattices. They're at 0 K, with one defect in a small periodic cell. Each activation energy counts from the lowest state in its own cell, so a boundary that binds the mover can have a higher one than the crystal and still carry more. H, B, C, N and O were made to travel only as interstitials. This sort missed its lab check, of activation energies in metals. Differences between guests in one metal were off by 0.41 eV, or 148% of their measured size. Differences between metals' self-diffusion were off by 0.50 eV, or 54% of their measured size. Most guests' measurements are of the triple product, which includes segregation, and were compared with the route's top over the guest in the perfect crystal. The median of three of our higher-energy boundaries stood for a polycrystal. Each was taken in its easiest direction, though a real polycrystal needs the harder ones too."}], "members": [{"member": "Ni (fcc)"}, {"member": "Cu (fcc)", "r²SCAN": 1.39, "PBEsol": 1.41, "RPBE": 1.07}, {"member": "Mo (bcc)", "note": "For Pt as an interstitial, or on a site beside an interstitial Mo atom, at the boundary: at its highest point in either direction the two sides have sheared by 0.5 Å, which one defect couldn't do to a wide boundary, so that barrier may depend on the cell's width.", "r²SCAN": 2.39, "PBEsol": 2.3, "RPBE": 2.24}, {"member": "Rh (fcc)", "note": "For Pt as an interstitial, or on a site beside an interstitial Rh atom, at the boundary: its highest hop along [001] moves 5 atoms at once, by 7.3 Å in all, in a cell only 9.7 Å wide, so its barrier may depend on that width.", "r²SCAN": 1.62, "PBEsol": 1.68, "RPBE": 1.44}, {"member": "Ir (fcc)", "r²SCAN": 2.56, "PBEsol": 2.56, "RPBE": 2.33}]}, {"quantity": "segregation energy of the lowest state, in eV (negative where it's bound)", "methods_and_checks": [{"for": ["Ni (fcc)"], "about": "Each activation energy counts from the lowest state in its own cell, so a boundary that binds the mover can have a higher one than the crystal and still carry more. H, B, C, N and O were made to travel only as interstitials. This sort missed its lab check, of activation energies in metals. Differences between guests in one metal were off by 0.41 eV, or 148% of their measured size. Differences between metals' self-diffusion were off by 0.50 eV, or 54% of their measured size. Most guests' measurements are of the triple product, which includes segregation, and were compared with the route's top over the guest in the perfect crystal. The median of three of our higher-energy boundaries stood for a polycrystal. Each was taken in its easiest direction, though a real polycrystal needs the harder ones too."}, {"for": ["Cu (fcc)", "Mo (bcc)", "Rh (fcc)", "Ir (fcc)"], "about": "r²SCAN forms and saddles in the DFT code, from a learned potential's search, with the other methods as single points on those structures, scaled to their own lattices. They're at 0 K, with one defect in a small periodic cell. Each activation energy counts from the lowest state in its own cell, so a boundary that binds the mover can have a higher one than the crystal and still carry more. H, B, C, N and O were made to travel only as interstitials. This sort missed its lab check, of activation energies in metals. Differences between guests in one metal were off by 0.41 eV, or 148% of their measured size. Differences between metals' self-diffusion were off by 0.50 eV, or 54% of their measured size. Most guests' measurements are of the triple product, which includes segregation, and were compared with the route's top over the guest in the perfect crystal. The median of three of our higher-energy boundaries stood for a polycrystal. Each was taken in its easiest direction, though a real polycrystal needs the harder ones too."}], "members": [{"member": "Ni (fcc)"}, {"member": "Cu (fcc)", "r²SCAN": -0.37, "PBEsol": -0.37, "RPBE": -0.2}, {"member": "Mo (bcc)", "note": "For Pt as an interstitial, or on a site beside an interstitial Mo atom, at the boundary: at its highest point in either direction the two sides have sheared by 0.5 Å, which one defect couldn't do to a wide boundary, so that barrier may depend on the cell's width.", "r²SCAN": -0.91, "PBEsol": -0.89, "RPBE": -0.87}, {"member": "Rh (fcc)", "note": "For Pt as an interstitial, or on a site beside an interstitial Rh atom, at the boundary: its highest hop along [001] moves 5 atoms at once, by 7.3 Å in all, in a cell only 9.7 Å wide, so its barrier may depend on that width.", "r²SCAN": -0.19, "PBEsol": -0.19, "RPBE": -0.16}, {"member": "Ir (fcc)", "r²SCAN": -0.49, "PBEsol": -0.47, "RPBE": -0.46}]}, {"quantity": "activation energy in the easiest direction less the perfect crystal's, in eV", "methods_and_checks": [{"for": ["Ni (fcc)"], "about": "Each activation energy counts from the lowest state in its own cell, so a boundary that binds the mover can have a higher one than the crystal and still carry more. H, B, C, N and O were made to travel only as interstitials. This sort missed its lab check, of activation energies in metals. Differences between guests in one metal were off by 0.41 eV, or 148% of their measured size. Differences between metals' self-diffusion were off by 0.50 eV, or 54% of their measured size. Most guests' measurements are of the triple product, which includes segregation, and were compared with the route's top over the guest in the perfect crystal. The median of three of our higher-energy boundaries stood for a polycrystal. Each was taken in its easiest direction, though a real polycrystal needs the harder ones too."}, {"for": ["Cu (fcc)", "Mo (bcc)", "Rh (fcc)", "Ir (fcc)"], "about": "r²SCAN forms and saddles in the DFT code, from a learned potential's search, with the other methods as single points on those structures, scaled to their own lattices. They're at 0 K, with one defect in a small periodic cell. Each activation energy counts from the lowest state in its own cell, so a boundary that binds the mover can have a higher one than the crystal and still carry more. H, B, C, N and O were made to travel only as interstitials. This sort missed its lab check, of activation energies in metals. Differences between guests in one metal were off by 0.41 eV, or 148% of their measured size. Differences between metals' self-diffusion were off by 0.50 eV, or 54% of their measured size. Most guests' measurements are of the triple product, which includes segregation, and were compared with the route's top over the guest in the perfect crystal. The median of three of our higher-energy boundaries stood for a polycrystal. Each was taken in its easiest direction, though a real polycrystal needs the harder ones too."}], "members": [{"member": "Ni (fcc)"}, {"member": "Cu (fcc)", "r²SCAN": -0.92, "PBEsol": -1.01, "RPBE": -0.98}, {"member": "Mo (bcc)", "note": "For Pt as an interstitial, or on a site beside an interstitial Mo atom, at the boundary: at its highest point in either direction the two sides have sheared by 0.5 Å, which one defect couldn't do to a wide boundary, so that barrier may depend on the cell's width.", "r²SCAN": -1.46, "PBEsol": -1.37, "RPBE": -1.18}, {"member": "Rh (fcc)", "note": "For Pt as an interstitial, or on a site beside an interstitial Rh atom, at the boundary: its highest hop along [001] moves 5 atoms at once, by 7.3 Å in all, in a cell only 9.7 Å wide, so its barrier may depend on that width.", "r²SCAN": -1.99, "PBEsol": -2.29, "RPBE": -1.92}, {"member": "Ir (fcc)", "r²SCAN": -1.6, "PBEsol": -1.98, "RPBE": -1.58}]}, {"quantity": "activation energy of that mover's dilute flux in the easiest direction less the perfect crystal's, in eV (with the segregation energy counted)", "methods_and_checks": [{"for": ["Ni (fcc)"], "about": "Each activation energy counts from the lowest state in its own cell, so a boundary that binds the mover can have a higher one than the crystal and still carry more. H, B, C, N and O were made to travel only as interstitials. This sort missed its lab check, of activation energies in metals. Differences between guests in one metal were off by 0.41 eV, or 148% of their measured size. Differences between metals' self-diffusion were off by 0.50 eV, or 54% of their measured size. Most guests' measurements are of the triple product, which includes segregation, and were compared with the route's top over the guest in the perfect crystal. The median of three of our higher-energy boundaries stood for a polycrystal. Each was taken in its easiest direction, though a real polycrystal needs the harder ones too."}, {"for": ["Cu (fcc)", "Mo (bcc)", "Rh (fcc)", "Ir (fcc)"], "about": "r²SCAN forms and saddles in the DFT code, from a learned potential's search, with the other methods as single points on those structures, scaled to their own lattices. They're at 0 K, with one defect in a small periodic cell. Each activation energy counts from the lowest state in its own cell, so a boundary that binds the mover can have a higher one than the crystal and still carry more. H, B, C, N and O were made to travel only as interstitials. This sort missed its lab check, of activation energies in metals. Differences between guests in one metal were off by 0.41 eV, or 148% of their measured size. Differences between metals' self-diffusion were off by 0.50 eV, or 54% of their measured size. Most guests' measurements are of the triple product, which includes segregation, and were compared with the route's top over the guest in the perfect crystal. The median of three of our higher-energy boundaries stood for a polycrystal. Each was taken in its easiest direction, though a real polycrystal needs the harder ones too."}], "members": [{"member": "Ni (fcc)"}, {"member": "Cu (fcc)", "r²SCAN": -1.29, "PBEsol": -1.39, "RPBE": -1.18}, {"member": "Mo (bcc)", "note": "For Pt as an interstitial, or on a site beside an interstitial Mo atom, at the boundary: at its highest point in either direction the two sides have sheared by 0.5 Å, which one defect couldn't do to a wide boundary, so that barrier may depend on the cell's width.", "r²SCAN": -2.37, "PBEsol": -2.26, "RPBE": -2.05}, {"member": "Rh (fcc)", "note": "For Pt as an interstitial, or on a site beside an interstitial Rh atom, at the boundary: its highest hop along [001] moves 5 atoms at once, by 7.3 Å in all, in a cell only 9.7 Å wide, so its barrier may depend on that width.", "r²SCAN": -2.18, "PBEsol": -2.49, "RPBE": -2.08}, {"member": "Ir (fcc)", "r²SCAN": -2.09, "PBEsol": -2.45, "RPBE": -2.04}]}]}